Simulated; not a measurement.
{"material": "P-3m1 SnS₂(0001) on Fm-3m HfO₂(111)", "family": "junctions of semiconductors and insulators", "design": {"substrate": "HfO2 Fm-3m", "film": "SnS2", "fit": 1}, "method": "One abrupt interface between two stoichiometric slabs in vacuum, at 0 K, with the film strained to the substrate. Indices are on the axes of each space group's standard setting. Each crystal was relaxed beforehand in r²SCAN+rVV10 in VASP. The learned potential PET-MAD ranked its faces and endings, and with D3 chose the arrangement, and but for magnetic metals and some other magnets set the film's thinning and inner displacements and each slab's far face, which DFT holds as they are. r²SCAN+rVV10 in our DFT code (PAW, 480 eV, dipole correction) relaxed up to 6 Å on each side of the interface, and the same atoms of each slab alone, for up to three pairs of endings. The values are those of the pair with the highest work of separation less the cost of its two cuts, which is the potential's less what the bare slabs gain in DFT. Band edges are those of the unstrained bulk crystals in HSE06, plus any spin–orbit shift from r²SCAN in VASP, lined up by the atoms' potentials in each slab's middle, and followed to the interface along any field there.", "check_against_measurements": {"summary": "The valence offsets were compared with published measurements on 103 pairs, whatever face was measured, and the conduction offsets on 40, many of them derived from measured gaps. They were 0.91 and 0.93 eV off (root mean square). Half of the valence offsets were within 0.38 eV, but 19 missed by over 1 eV, and the worst by 3.9 eV. Sorted afterwards, those with a face that is said to be made neutral by a partly filled plane, or with a warning of a field, did no better than predicting no change, and those with a gap of over 6 eV were about 1.2 eV off. The work and the dipole are unchecked. About a fifth of the library was added after this comparison: most of its magnets, ordered alloys and semimetals, every crystal of over 24 atoms, and those with Pr, Nd or a noble gas.", "properties": {"valence offset": {"bar": "missed, with a mean error in a change of 0.92 eV, against a bar of 0.35 and 1.76 for predicting no change", "least_change_taken_as_resolved": "0.95 eV"}, "conduction offset": {"bar": "missed, with a mean error in a change of 0.70 eV, against a bar of 0.35 and 1.42 for predicting no change", "least_change_taken_as_resolved": "0.95 eV"}}}, "known_limit": "Our DFT code often warns that a k-mesh, which is shifted off Γ, lacks the crystal's symmetry. For 107 bulk crystals with that warning, the HSE06 gaps were within 0.1 eV of VASP's. Its effect on the slabs is untested.", "warnings": ["Nothing tests how far the two crystals would react in time, or whether this interface could be grown. Other faces, endings or oxygen contents can give very different values."], "caution": "Some of these results are doubtful; see the notes after them.", "substrate": {"formula": "HfO2", "space_group": "Fm-3m", "lattice_lengths_A": [5.038, 5.038, 5.038], "face": "(111)", "cells_in_the_ending": 1, "outer_planes_before_relaxing": "O, Hf at 0.7 Å, O at 1.5 Å, O at 2.9 Å", "on_the_relaxed_bare_face": "each element's outermost atom lies at a depth of 0.0 Å for O and 0.8 Å for Hf", "hse06_gap_eV": 5.43, "r2scan_rvv10_gap_without_spin_orbit_coupling_eV": 4.29, "spin_orbit_coupling_included": true, "bare_ionisation_energy_eV": 7.88, "bare_electron_affinity_eV": 2.45}, "film": {"formula": "SnS2", "space_group": "P-3m1", "lattice_lengths_A": [3.664, 3.664, 5.928], "face": "(0001)", "cells_in_the_ending": 1, "outer_planes_before_relaxing": "S, Sn at 1.5 Å, S at 2.9 Å", "on_the_relaxed_bare_face": "each element's outermost atom lies at a depth of 0.0 Å for S and 1.5 Å for Sn", "note": "The lattice lengths are the unstrained crystal's, and the bare levels the strained film's.", "hse06_gap_eV": 2.28, "r2scan_rvv10_gap_without_spin_orbit_coupling_eV": 1.69, "spin_orbit_coupling_included": true, "bare_ionisation_energy_eV": 7.2, "bare_electron_affinity_eV": 4.91}, "fit": "1 cell of SnS₂(0001) on 1 of HfO₂(111), with [2-1-10] along [10-1], in 11.0 Å² and 33 atoms; the film is strained by −2.8% and −2.8% in the plane and +3.3% along its normal", "values": {"valence_offset_eV": 0.11, "conduction_offset_eV": -3.04, "work_of_separation_J_per_m2": 0.45, "shortest_distance_across_A": 3.23, "interface_dipole_eV": -0.57, "alignment": "between types I and II, as the two valence edges are nearly level"}, "standard_errors": {}, "definitions": {"valence_offset_eV": "The film's valence edge less the substrate's.", "conduction_offset_eV": "The film's conduction edge less the substrate's.", "work_of_separation_J_per_m2": "The energy to part the interface into two relaxed slabs, with the film still strained.", "shortest_distance_across_A": "The shortest distance between an atom of the substrate and one of the film.", "interface_dipole_eV": "How far joining raises the film's levels against the substrate's, from where a common vacuum level puts them."}, "search": ["the learned potential PET-MAD, with D3's dispersion, relaxed 32 placings, and has a work of separation of 0.50 J/m² for this one", "HfO₂ ends, before relaxing and in one cell of its face, in O, Hf at 0.7 Å, O at 1.5 Å, O at 2.9 Å", "SnS₂ ends, before relaxing and in one cell of its face, in S, Sn at 1.5 Å, S at 2.9 Å"], "other_endings": [], "bonding": "shortest distance across 3.23 Å (S–O, the film's atom first); contacts within 1.17 times their covalent radii and 0.7 Å of both atoms' shortest: S–Hf 9.1 per nm² at 3.25 Å", "structure": {"cell_A": [[3.562, 0.0, 0.0], [-1.781, 3.085, 0.0], [0.0, 0.0, 56.0]], "symbols": "O Hf O O Hf O O Hf O O Hf O O Hf O O Hf O O Hf O S Sn S S Sn S S Sn S S Sn S", "substrate_atoms": 21, "positions_from_the_learned_potential_A": [[0.0, 2.06, 6.64], [1.78, 3.08, 7.44], [1.78, 1.03, 8.17], [1.78, 3.08, 9.57], [1.78, 1.03, 10.31], [-0.0, 2.06, 11.04], [1.78, 1.03, 12.51], [0.0, 2.06, 13.24], [-0.0, 0.0, 13.96], [0.0, 2.06, 15.42], [-0.0, 0.0, 16.14], [1.78, 1.03, 16.87], [-0.0, 0.0, 18.33], [1.78, 1.03, 19.05], [0.0, 2.06, 19.78], [1.78, 1.03, 21.24], [0.0, 2.05, 21.98], [0.0, 0.0, 22.72], [0.0, 2.06, 24.12], [1.78, 3.09, 24.86], [1.78, 1.03, 25.61], [0.03, 0.01, 49.36], [0.03, 2.07, 47.86], [1.81, 1.05, 46.36], [0.02, 0.01, 43.32], [0.02, 2.07, 41.82], [1.8, 1.04, 40.32], [0.02, 0.01, 37.2], [0.02, 2.07, 35.7], [1.8, 1.04, 34.19], [0.01, 2.05, 31.11], [1.79, 1.02, 29.62], [-1.77, 3.08, 28.13]], "relaxed_positions_A": [[0.0, 2.06, 6.64], [1.78, 3.08, 7.44], [1.78, 1.03, 8.17], [1.78, 3.08, 9.57], [1.78, 1.03, 10.31], [-0.0, 2.06, 11.04], [1.78, 1.03, 12.51], [0.0, 2.06, 13.24], [0.0, 0.0, 13.96], [0.0, 2.06, 15.42], [0.0, 0.0, 16.14], [1.78, 1.03, 16.87], [0.0, 0.0, 18.33], [1.78, 1.03, 19.05], [0.0, 2.06, 19.78], [1.78, 1.03, 21.25], [0.0, 2.06, 21.98], [0.0, 0.0, 22.72], [0.0, 2.06, 24.12], [1.78, 3.09, 24.85], [1.78, 1.03, 25.62], [0.02, 0.01, 49.4], [0.03, 2.07, 47.9], [1.81, 1.04, 46.4], [0.01, 0.0, 43.36], [0.01, 2.06, 41.86], [1.79, 1.03, 40.36], [0.01, 0.0, 37.24], [0.01, 2.06, 35.74], [1.79, 1.03, 34.23], [0.0, 2.06, 31.1], [1.78, 1.03, 29.6], [-1.78, 3.09, 28.11]], "largest_force_eV_per_A": 0.009}, "notes_on_the_results": {"warnings": ["The joined cell has rearranged, moving an atom of Sn in SnS₂ by 2.1 Å, and another search could end elsewhere.", "Alone, the slab of SnS₂ has rearranged, moving an atom of S by 2.0 Å, much as in the joined cell. Its bare levels are that slab's, and the work is measured against it."]}, "run_times": ["structure search with the learned potential PET-MAD and D3 (33 atoms): 84 s on 16 vCPUs (AMD EPYC).", "r²SCAN+rVV10 potentials and edges of a bulk crystal in our DFT code, 2 runs (3 atoms): 4 to 7 s each on 16 vCPUs (AMD EPYC, Intel Xeon).", "HSE06 band edges of a bulk crystal in our DFT code, 2 runs (3 atoms): 7 to 8 s each on 16 vCPUs (Intel Xeon).", "r²SCAN+rVV10 relaxation of a slab in our DFT code, 3 runs (12 to 33 atoms): 23 to 134 s each on 16 vCPUs (AMD EPYC).", "r²SCAN+rVV10 single point of a slab in our DFT code, 3 runs (12 to 33 atoms): 12 to 59 s each on 16 vCPUs (AMD EPYC, Intel Xeon)."]}